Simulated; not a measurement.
{"material": "amorphous Si₁₇As₁₁Te₇₂", "family": "chalcogenide glasses", "design": {"Ge": 0, "As": 11, "Sb": 0, "Si": 17, "Ga": 0, "chalcogens": {"Te": 100}}, "nominal_atomic_percent": {"Si": 17, "As": 11, "Te": 72.0}, "method": "One small cell of this glass, which a learned potential quenched from the melt. r²SCAN-D3 in the DFT code relaxed the atoms without spin, in a cell whose volume the potential had set, and HSE06 was run on the result. A gap lies between a cell's highest filled and lowest empty levels at Γ. The gap without tail states leaves about four orbitals per hundred atoms out of each band. The formation energy is from the elements' crystals, with no correction. The quench is many orders of magnitude faster than any real melt's, and the glass has no hydrogen or pores, so a deposited film may be denser or lighter. This composition may crystallise or unmix when it is really melted. In tests r²SCAN-D3 lowered the potential's resting cells by 20 to 75 meV/atom, so the potential's structures are approximate.", "check_against_measurements": "None of these values has been checked against measurements.", "atoms_in_the_cell": {"As": 10, "Si": 13, "Te": 58}, "shows_crystalline_order": false, "formation_energy_ev_per_atom": 0.07, "r2scan_gap_ev": 0.257, "r2scan_gap_without_tail_states_ev": 1.128, "hse06_gap_ev": 0.402, "hse06_gap_without_tail_states_ev": 1.504, "relaxation": {"converged": true, "steps": 25, "energy_change_ev": -3.081, "largest_force_left_ev_per_angstrom": 0.071}, "structure_from_the_learned_potential": {"cubic_cell_side_angstrom": 14.219, "positions_angstrom": {"As": [[8.058, 12.297, 9.97], [2.189, 1.424, 6.108], [6.405, 9.581, 9.0], [1.327, 7.792, 6.171], [4.357, 2.62, 6.471], [0.851, 5.437, 6.847], [9.784, 0.899, 1.51], [2.318, 2.235, 12.051], [11.189, 10.118, 2.953], [5.829, 8.087, 3.542]], "Si": [[9.571, 12.785, 6.951], [0.98, 4.203, 11.792], [12.877, 9.5, 4.508], [4.558, 12.467, 10.582], [8.886, 1.374, 4.837], [3.168, 1.834, 9.827], [9.792, 0.55, 8.212], [7.25, 6.243, 9.213], [4.022, 4.146, 0.974], [11.908, 8.661, 1.183], [7.602, 14.156, 1.953], [4.639, 7.968, 1.452], [0.22, 6.081, 9.087]], "Te": [[3.937, 7.192, 5.482], [7.626, 5.567, 0.047], [5.03, 7.391, 9.388], [7.552, 9.016, 6.655], [4.233, 11.122, 8.479], [0.075, 4.653, 14.109], [0.575, 8.148, 3.616], [0.904, 12.662, 3.563], [0.448, 11.643, 10.423], [11.147, 11.054, 7.945], [3.548, 14.207, 0.798], [13.825, 9.271, 11.609], [9.941, 4.018, 10.184], [12.293, 0.849, 8.368], [2.01, 6.316, 10.874], [11.523, 7.98, 6.062], [8.725, 2.53, 7.07], [10.262, 9.152, 13.563], [2.714, 6.322, 1.132], [12.75, 1.002, 12.436], [9.979, 12.058, 14.185], [2.512, 12.441, 12.103], [2.931, 2.265, 2.297], [0.077, 8.963, 0.461], [8.849, 2.236, 13.681], [10.373, 11.226, 10.619], [13.359, 4.024, 10.082], [6.182, 4.661, 2.236], [9.751, 2.996, 3.142], [3.605, 10.277, 1.384], [7.352, 11.872, 6.184], [11.785, 3.298, 13.695], [7.814, 11.654, 1.778], [6.497, 11.581, 11.975], [7.176, 4.019, 10.374], [7.814, 5.969, 6.791], [9.014, 0.459, 10.602], [1.692, 0.321, 8.468], [13.003, 8.166, 9.021], [10.335, 6.225, 11.971], [11.472, 6.267, 1.944], [4.388, 3.695, 12.718], [12.584, 4.838, 6.175], [10.479, 13.595, 4.732], [5.367, 0.63, 10.104], [12.916, 2.059, 5.944], [5.012, 10.609, 3.757], [13.735, 11.549, 5.731], [3.676, 3.988, 8.605], [12.339, 12.208, 1.671], [6.196, 0.876, 0.073], [6.549, 0.666, 4.137], [6.259, 7.93, 13.725], [3.185, 13.451, 4.997], [9.768, 7.314, 3.859], [8.814, 7.907, 10.326], [3.667, 4.504, 4.668], [0.03, 14.141, 0.197]]}}, "structure_relaxed_by_dft": {"cubic_cell_side_angstrom": 14.219, "positions_angstrom": {"As": [[8.188, 12.577, 10.264], [2.173, 1.364, 6.273], [6.235, 9.975, 8.865], [1.624, 7.435, 6.117], [4.478, 2.316, 6.511], [0.987, 5.097, 6.696], [9.77, 0.991, 0.863], [2.505, 2.535, 12.122], [11.072, 9.533, 3.471], [5.582, 7.923, 3.506]], "Si": [[9.093, 12.803, 7.182], [1.053, 4.355, 11.605], [12.987, 9.127, 4.892], [4.449, 12.542, 10.615], [9.134, 1.071, 4.584], [3.192, 1.949, 9.904], [9.725, 0.58, 8.248], [7.546, 6.601, 8.867], [4.167, 4.234, 0.853], [11.812, 8.694, 1.354], [7.618, 0.171, 1.548], [4.324, 8.047, 1.477], [0.317, 5.919, 8.834]], "Te": [[4.216, 6.759, 5.639], [7.397, 5.784, 13.978], [5.316, 7.621, 9.449], [7.054, 9.883, 6.264], [3.82, 10.972, 8.726], [0.009, 4.84, 13.868], [0.727, 8.034, 3.745], [0.632, 12.532, 4.082], [0.51, 11.068, 11.034], [10.026, 10.575, 8.035], [3.868, 14.078, 1.078], [0.552, 8.792, 12.602], [10.234, 4.184, 9.624], [12.225, 0.637, 8.368], [2.168, 6.372, 10.551], [11.766, 7.593, 6.547], [8.693, 2.346, 6.734], [9.873, 8.991, 13.993], [2.582, 6.187, 1.333], [12.879, 0.794, 12.534], [9.811, 11.735, 14.086], [2.454, 12.663, 12.225], [2.844, 2.308, 1.939], [13.981, 9.821, 0.853], [8.643, 2.835, 13.588], [10.609, 11.585, 10.574], [13.604, 3.786, 9.806], [6.284, 4.83, 2.119], [10.628, 2.312, 2.956], [3.414, 10.401, 1.455], [6.64, 12.736, 6.757], [11.934, 3.26, 13.392], [7.744, 11.851, 1.706], [6.406, 11.692, 12.025], [7.445, 4.232, 9.653], [7.773, 6.801, 6.381], [9.029, 0.865, 10.672], [1.579, 0.454, 8.698], [13.216, 8.057, 8.909], [10.434, 5.944, 11.726], [11.661, 6.193, 1.61], [4.636, 4.086, 12.571], [12.666, 4.488, 6.147], [10.232, 13.033, 4.92], [5.321, 0.636, 9.934], [12.733, 1.663, 5.877], [4.913, 10.412, 3.96], [13.574, 11.221, 6.172], [3.816, 3.958, 8.497], [11.958, 12.827, 2.026], [6.19, 1.107, 13.94], [6.757, 0.965, 3.737], [5.955, 8.274, 13.864], [3.023, 13.34, 5.183], [10.036, 7.073, 3.77], [9.247, 7.953, 10.202], [3.869, 4.09, 4.537], [14.013, 13.903, 0.538]]}}, "run_times": ["a learned potential's quench at 0.5 K/ps in LAMMPS, 4 melts to a run, 4 runs (400 atoms): 6,670 to 6,887 s each on 4 vCPUs (AMD EPYC).", "a learned potential's quench of 6 small cells in LAMMPS (79 atoms): 277 s on 4 vCPUs (AMD EPYC).", "r²SCAN-D3 relaxation, 6 runs (77 to 81 atoms): 116 to 287 s each on 16 vCPUs (AMD EPYC).", "r²SCAN-D3 single point, 6 runs (77 to 81 atoms): 11 to 19 s each on 16 vCPUs (AMD EPYC).", "HSE06 single point, 6 runs (77 to 81 atoms): 26 to 45 s each on 16 vCPUs (AMD EPYC, Intel Xeon)."]}